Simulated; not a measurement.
{"series": "Pt as a solute at steps", "what_changes": "the surface and its step", "about": "These values are gathered from the members' own records, and the series may have further members that aren't given here. A pair of members is compared in the methods that have both. The methods disagree on it if two put it in opposite orders, each by more than any stated margin, and it's otherwise too close to tell if one is within that margin. Signs are counted likewise. A percentage is null where the mean size is within the margin. Agreement between methods doesn't show that they're right.", "quantities": [{"quantity": "the binding to the step, in eV", "methods_and_checks": [{"for": ["the A step (close-packed, with a square microfacet) on Cu(111)", "the B step (close-packed, with a triangular microfacet) on Cu(111)"], "about": "Single points in VASP on PBEsol's structures, each stretched to the method's own bulk lattice, at 0 K and with no reconstruction. The k-mesh is about 1.4 times as dense each way as our usual one. The method missed our check of whether guests gather at steps: r²SCAN+rVV10 matched 27 of 29 observations on our usual k-mesh, but so does always guessing steps. The cell's size is the largest numerical error that we found. In PBEsol tests of guests on Cu, Mo and Ru, terraces about 1.5 times as wide moved the binding by 0.01 to 0.12 eV, which is 5 to 40% of those over 0.1 eV."}, {"for": ["the step along [011] on Cu(100)", "the step along [1-11] on Mo(110)"], "about": "Single points in VASP on PBEsol's structures, each stretched to the method's own bulk lattice, at 0 K and with no reconstruction. The method missed our check of whether guests gather at steps: r²SCAN+rVV10 matched 27 of 29 observations on our usual k-mesh, but so does always guessing steps. The cell's size is the largest numerical error that we found. In PBEsol tests of guests on Cu, Mo and Ru, terraces about 1.5 times as wide moved the binding by 0.01 to 0.12 eV, which is 5 to 40% of those over 0.1 eV."}], "members": [{"member": "the A step (close-packed, with a square microfacet) on Cu(111)", "RPBE": 0.0}, {"member": "the B step (close-packed, with a triangular microfacet) on Cu(111)", "r²SCAN+rVV10": 0.06, "PBEsol": 0.08, "RPBE": 0.07}, {"member": "the step along [011] on Cu(100)", "r²SCAN+rVV10": 0.24, "PBEsol": 0.26, "RPBE": 0.21}, {"member": "the step along [1-11] on Mo(110)", "r²SCAN+rVV10": 0.25, "PBEsol": 0.21, "RPBE": 0.24}]}, {"quantity": "the energy in the edge, relative to that in the terrace, in eV", "methods_and_checks": [{"for": ["the A step (close-packed, with a square microfacet) on Cu(111)", "the B step (close-packed, with a triangular microfacet) on Cu(111)"], "about": "Single points in VASP on PBEsol's structures, each stretched to the method's own bulk lattice, at 0 K and with no reconstruction. The k-mesh is about 1.4 times as dense each way as our usual one. The method missed our check of whether guests gather at steps: r²SCAN+rVV10 matched 27 of 29 observations on our usual k-mesh, but so does always guessing steps. The cell's size is the largest numerical error that we found. In PBEsol tests of guests on Cu, Mo and Ru, terraces about 1.5 times as wide moved the binding by 0.01 to 0.12 eV, which is 5 to 40% of those over 0.1 eV."}, {"for": ["the step along [011] on Cu(100)", "the step along [1-11] on Mo(110)"], "about": "Single points in VASP on PBEsol's structures, each stretched to the method's own bulk lattice, at 0 K and with no reconstruction. The method missed our check of whether guests gather at steps: r²SCAN+rVV10 matched 27 of 29 observations on our usual k-mesh, but so does always guessing steps. The cell's size is the largest numerical error that we found. In PBEsol tests of guests on Cu, Mo and Ru, terraces about 1.5 times as wide moved the binding by 0.01 to 0.12 eV, which is 5 to 40% of those over 0.1 eV."}], "members": [{"member": "the A step (close-packed, with a square microfacet) on Cu(111)", "r²SCAN+rVV10": 0.26, "PBEsol": 0.28, "RPBE": 0.23}, {"member": "the B step (close-packed, with a triangular microfacet) on Cu(111)", "r²SCAN+rVV10": 0.24, "PBEsol": 0.26, "RPBE": 0.21}, {"member": "the step along [011] on Cu(100)", "RPBE": 0.0}, {"member": "the step along [1-11] on Mo(110)", "r²SCAN+rVV10": -0.25, "PBEsol": -0.21, "RPBE": -0.24}]}, {"quantity": "the energy in the foot, relative to that in the terrace, in eV", "methods_and_checks": [{"for": ["the A step (close-packed, with a square microfacet) on Cu(111)", "the B step (close-packed, with a triangular microfacet) on Cu(111)"], "about": "Single points in VASP on PBEsol's structures, each stretched to the method's own bulk lattice, at 0 K and with no reconstruction. The k-mesh is about 1.4 times as dense each way as our usual one. The method missed our check of whether guests gather at steps: r²SCAN+rVV10 matched 27 of 29 observations on our usual k-mesh, but so does always guessing steps. The cell's size is the largest numerical error that we found. In PBEsol tests of guests on Cu, Mo and Ru, terraces about 1.5 times as wide moved the binding by 0.01 to 0.12 eV, which is 5 to 40% of those over 0.1 eV."}, {"for": ["the step along [011] on Cu(100)", "the step along [1-11] on Mo(110)"], "about": "Single points in VASP on PBEsol's structures, each stretched to the method's own bulk lattice, at 0 K and with no reconstruction. The method missed our check of whether guests gather at steps: r²SCAN+rVV10 matched 27 of 29 observations on our usual k-mesh, but so does always guessing steps. The cell's size is the largest numerical error that we found. In PBEsol tests of guests on Cu, Mo and Ru, terraces about 1.5 times as wide moved the binding by 0.01 to 0.12 eV, which is 5 to 40% of those over 0.1 eV."}], "members": [{"member": "the A step (close-packed, with a square microfacet) on Cu(111)", "RPBE": 0.0}, {"member": "the B step (close-packed, with a triangular microfacet) on Cu(111)", "r²SCAN+rVV10": -0.06, "PBEsol": -0.08, "RPBE": -0.07}, {"member": "the step along [011] on Cu(100)", "r²SCAN+rVV10": -0.24, "PBEsol": -0.26, "RPBE": -0.21}, {"member": "the step along [1-11] on Mo(110)", "r²SCAN+rVV10": 0.58, "PBEsol": 0.54, "RPBE": 0.55}]}, {"quantity": "the energy added against the step, relative to that in the terrace, in eV", "methods_and_checks": [{"for": ["the A step (close-packed, with a square microfacet) on Cu(111)", "the B step (close-packed, with a triangular microfacet) on Cu(111)"], "about": "Single points in VASP on PBEsol's structures, each stretched to the method's own bulk lattice, at 0 K and with no reconstruction. The k-mesh is about 1.4 times as dense each way as our usual one. The method missed our check of whether guests gather at steps: r²SCAN+rVV10 matched 27 of 29 observations on our usual k-mesh, but so does always guessing steps. The cell's size is the largest numerical error that we found. In PBEsol tests of guests on Cu, Mo and Ru, terraces about 1.5 times as wide moved the binding by 0.01 to 0.12 eV, which is 5 to 40% of those over 0.1 eV."}, {"for": ["the step along [011] on Cu(100)", "the step along [1-11] on Mo(110)"], "about": "Single points in VASP on PBEsol's structures, each stretched to the method's own bulk lattice, at 0 K and with no reconstruction. The method missed our check of whether guests gather at steps: r²SCAN+rVV10 matched 27 of 29 observations on our usual k-mesh, but so does always guessing steps. The cell's size is the largest numerical error that we found. In PBEsol tests of guests on Cu, Mo and Ru, terraces about 1.5 times as wide moved the binding by 0.01 to 0.12 eV, which is 5 to 40% of those over 0.1 eV."}], "members": [{"member": "the A step (close-packed, with a square microfacet) on Cu(111)", "r²SCAN+rVV10": 0.84, "PBEsol": 0.9, "RPBE": 0.71}, {"member": "the B step (close-packed, with a triangular microfacet) on Cu(111)", "r²SCAN+rVV10": 0.91, "PBEsol": 0.96, "RPBE": 0.76}, {"member": "the step along [011] on Cu(100)", "r²SCAN+rVV10": 0.6, "PBEsol": 0.65, "RPBE": 0.48}, {"member": "the step along [1-11] on Mo(110)", "r²SCAN+rVV10": 0.05, "PBEsol": 0.08, "RPBE": -0.06}], "agreement": {"margin": 0.05, "all methods": {"on_each_member's_sign": {"agree": 3, "disagree": 1}, "on_each_pair's_order": {"agree": 5, "disagree": 0, "too_close_to_tell": 1}}, "PBEsol against r²SCAN+rVV10": {"on_each_member's_sign": {"agree": 3, "disagree": 0, "too_close_to_tell": 1}, "on_each_pair's_order": {"agree": 6, "disagree": 0}, "mean_difference": 0.0475, "mean_absolute_difference_as_percent_of_the_mean_size": 7.9, "mean_absolute_difference_in_changes_between_members_as_percent_of_their_mean_size": 3.2}, "RPBE against r²SCAN+rVV10": {"on_each_member's_sign": {"agree": 3, "disagree": 0, "too_close_to_tell": 1}, "on_each_pair's_order": {"agree": 5, "disagree": 0, "too_close_to_tell": 1}, "mean_difference": -0.128, "mean_absolute_difference_as_percent_of_the_mean_size": 21.2, "mean_absolute_difference_in_changes_between_members_as_percent_of_their_mean_size": 4.6}}}, {"quantity": "the energy added on the terrace, relative to that in the terrace, in eV", "methods_and_checks": [{"for": ["the A step (close-packed, with a square microfacet) on Cu(111)", "the B step (close-packed, with a triangular microfacet) on Cu(111)"], "about": "Single points in VASP on PBEsol's structures, each stretched to the method's own bulk lattice, at 0 K and with no reconstruction. The k-mesh is about 1.4 times as dense each way as our usual one. The method missed our check of whether guests gather at steps: r²SCAN+rVV10 matched 27 of 29 observations on our usual k-mesh, but so does always guessing steps. The cell's size is the largest numerical error that we found. In PBEsol tests of guests on Cu, Mo and Ru, terraces about 1.5 times as wide moved the binding by 0.01 to 0.12 eV, which is 5 to 40% of those over 0.1 eV."}, {"for": ["the step along [011] on Cu(100)", "the step along [1-11] on Mo(110)"], "about": "Single points in VASP on PBEsol's structures, each stretched to the method's own bulk lattice, at 0 K and with no reconstruction. The method missed our check of whether guests gather at steps: r²SCAN+rVV10 matched 27 of 29 observations on our usual k-mesh, but so does always guessing steps. The cell's size is the largest numerical error that we found. In PBEsol tests of guests on Cu, Mo and Ru, terraces about 1.5 times as wide moved the binding by 0.01 to 0.12 eV, which is 5 to 40% of those over 0.1 eV."}], "members": [{"member": "the A step (close-packed, with a square microfacet) on Cu(111)", "r²SCAN+rVV10": 1.95, "PBEsol": 2.02, "RPBE": 1.59}, {"member": "the B step (close-packed, with a triangular microfacet) on Cu(111)", "r²SCAN+rVV10": 1.97, "PBEsol": 2.04, "RPBE": 1.6}, {"member": "the step along [011] on Cu(100)", "r²SCAN+rVV10": 1.16, "PBEsol": 1.22, "RPBE": 0.88}, {"member": "the step along [1-11] on Mo(110)", "r²SCAN+rVV10": 0.43, "PBEsol": 0.52, "RPBE": 0.2}], "agreement": {"margin": 0.05, "all methods": {"on_each_member's_sign": {"agree": 4, "disagree": 0}, "on_each_pair's_order": {"agree": 5, "disagree": 0, "too_close_to_tell": 1}}, "PBEsol against r²SCAN+rVV10": {"on_each_member's_sign": {"agree": 4, "disagree": 0}, "on_each_pair's_order": {"agree": 5, "disagree": 0, "too_close_to_tell": 1}, "mean_difference": 0.0725, "mean_absolute_difference_as_percent_of_the_mean_size": 5.3, "mean_absolute_difference_in_changes_between_members_as_percent_of_their_mean_size": 1.7}, "RPBE against r²SCAN+rVV10": {"on_each_member's_sign": {"agree": 4, "disagree": 0}, "on_each_pair's_order": {"agree": 5, "disagree": 0, "too_close_to_tell": 1}, "mean_difference": -0.31, "mean_absolute_difference_as_percent_of_the_mean_size": 22.5, "mean_absolute_difference_in_changes_between_members_as_percent_of_their_mean_size": 9.2}}}]}